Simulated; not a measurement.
{"formula": "KIn(CO3)2", "space_group": "R-3", "property": "band gap", "method": {"name": "HSE06, without phonons or spin–orbit coupling, but for the values that name the coupling", "program": "dft", "known_error": "In our tests on crystals other than halides to which it gave 4 to 6 eV, HSE06 missed 14 measured band gaps by 0.4 eV on average, nearly always too narrow, and 28 edges of absorption by as much, either way."}, "notes": ["Coordinates of k are in the reciprocal axes of the conventional cell."], "structure": {"cell": {"a": 4.963, "c": 18.552}, "sites": [["K", "3a", 0, 0, 0], ["In", "3b", 0, 0, 0.5], ["C", "6c", 0, 0, 0.2317], ["O", "18f", 0.0328, 0.2737, 0.2334]], "relaxed_in": "r²SCAN", "starting_structure": "a guess, made by putting other elements into another crystal's structure, and relaxing or resizing it with learned potentials"}, "values": {"band_gap_eV": 5.4, "gap_type": "indirect", "valence_top_at": "zone-boundary point k = (0.5, 0, 0.5)", "conduction_bottom_at": "Γ", "least_direct_gap_eV": 6.07, "least_direct_gap_at": "Γ", "band_gap_with_spin_orbit_eV": 5.4}, "ground_state": {"method": "r²SCAN", "program": "dft", "energy_above_hull_meV_per_atom": 0, "band_gap_eV": 4.16, "magnetic_order": "none"}, "notes_on_the_results": {"notes": ["Spin–orbit coupling doesn't change the gap in r²SCAN on this structure, and so is taken not to change HSE06's."]}, "run_times": {"this_property": ["HSE06 single point with band energies (10 atoms, 49 k-points, bands at 3 k-points): 9 s on 16 vCPUs (Intel Xeon).", "r²SCAN+SOC single point with band energies (10 atoms, 81 k-points, with a search for the band edges over many further k-points): 8 s on 16 vCPUs (Intel Xeon).", "Together these used 4.5 vCPU-minutes.", "Of these, the runs added for a study of the band edges with spin–orbit coupling (methods run: r²SCAN+SOC) used 2.1 vCPU-minutes.", "A calculation may also rest on runs that weren't added for it."]}}